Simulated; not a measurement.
{"series": "Cu clusters on bare TiN(100)", "what_changes": "the number of atoms", "about": "These values are gathered from the members' own records, and the series may have further members that aren't given here. A pair of members is compared in the methods that have both. The methods disagree on it if two put it in opposite orders, each by more than any stated margin, and it's otherwise too close to tell if one is within that margin. Signs are counted likewise. A percentage is null where the mean size is within the margin. Agreement between methods doesn't show that they're right.", "quantities": [{"quantity": "heaped less flat, for the whole cluster (positive if flat is lower), in eV", "methods_and_checks": ["Slab DFT in our DFT code, on the lowest flat and heaped clusters that a search with learned potentials and DFT found. Each semilocal method relaxed those, and any hybrid's or VASP's values are single points. A positive binding is a gain. One that breaks or much stretches a bond of the slab counts as reacted, and is used only where no other was found, or where most clusters react. A cluster is heaped if an atom sits on top of others, or stands over 1.2 Å above one and clearly further from the slab, so an upright one counts. Any other is called flat, and can be tilted, puckered or even three-dimensional. Either may be a saddle. This method missed our own marks against measurements. In r²SCAN+rVV10, dimers' binding on metals had a median error of 47% (0.09 eV; always guessing the measured median gives 34%), too strong in 6 of 14, with the right sign in 10 of 11 changes over 0.1 eV. Lone atoms' binding, nearly all on metals, had a median error of 26% (0.53 eV; always guessing the measured median gives 15%), too strong in 21 of 26, with the right sign in 48 of 62 changes over 0.1 eV. Whether the flat cluster of six is the lower gave the observed wetting in 50 of 59 pairs, and wrongly said 'wets' in 9 and 'does not wet' in 0, while guessing that metals alone are wetted gets 50. No nitride, silica or passivated face was among these. The search can miss a form's lowest cluster, and the slab, its mesh or a sheet's cell can be too small. A search of twice the effort from another seed, on 25 random pairs whose surface mostly stays intact, ended over 0.1 eV lower for 8 of 129 structures and as much higher for 1 (by at most 1.2 eV, or 11% of that one's binding against free atoms). It found 6 forms that the first hadn't, and missed 3. With a denser mesh (and a metal one layer thicker) or a wider sheet, the binding per atom of 12 clusters of four against free atoms moved by at most 0.09 eV (2%). Heaped less flat moved by at most 0.11 eV (10% of its mean size), but for one case whose new search missed the lowest heap, by 2.0 eV."], "members": [{"member": "2 atoms", "r²SCAN+rVV10": 0.48, "RPBE": -0.09, "PBEsol": 0.47}, {"member": "3 atoms", "r²SCAN+rVV10": 0.15, "RPBE": -0.1, "PBEsol": 0.07}, {"member": "4 atoms", "r²SCAN+rVV10": -0.04, "RPBE": 0.04, "PBEsol": -0.12}, {"member": "5 atoms", "note": "Its flat form's atoms differ in height by 1.1 Å, so that form isn't a level layer.", "r²SCAN+rVV10": -0.54, "RPBE": -0.24, "PBEsol": -0.59}, {"member": "6 atoms", "note": "Its flat form's atoms differ in height by 1.1 Å, so that form isn't a level layer.", "r²SCAN+rVV10": -0.56, "RPBE": -0.51, "PBEsol": -0.55}], "agreement": {"margin": 0.05, "all methods": {"on_each_member's_sign": {"agree": 2, "disagree": 2, "too_close_to_tell": 1}, "on_each_pair's_order": {"agree": 6, "disagree": 2, "too_close_to_tell": 2}}, "RPBE against r²SCAN+rVV10": {"on_each_member's_sign": {"agree": 2, "disagree": 2, "too_close_to_tell": 1}, "on_each_pair's_order": {"agree": 6, "disagree": 2, "too_close_to_tell": 2}, "mean_difference": -0.078, "mean_absolute_difference_as_percent_of_the_mean_size": 70.6, "mean_absolute_difference_in_changes_between_members_as_percent_of_their_mean_size": 74.7}, "PBEsol against r²SCAN+rVV10": {"on_each_member's_sign": {"agree": 4, "disagree": 0, "too_close_to_tell": 1}, "on_each_pair's_order": {"agree": 9, "disagree": 0, "too_close_to_tell": 1}, "mean_difference": -0.042, "mean_absolute_difference_as_percent_of_the_mean_size": 13.0, "mean_absolute_difference_in_changes_between_members_as_percent_of_their_mean_size": 9.0}}}, {"quantity": "binding of the last atom, against a lone adatom, in eV", "methods_and_checks": ["Slab DFT in our DFT code, on the lowest flat and heaped clusters that a search with learned potentials and DFT found. Each semilocal method relaxed those, and any hybrid's or VASP's values are single points. A positive binding is a gain. One that breaks or much stretches a bond of the slab counts as reacted, and is used only where no other was found, or where most clusters react. A cluster is heaped if an atom sits on top of others, or stands over 1.2 Å above one and clearly further from the slab, so an upright one counts. Any other is called flat, and can be tilted, puckered or even three-dimensional. Either may be a saddle. This method missed our own marks against measurements. In r²SCAN+rVV10, dimers' binding on metals had a median error of 47% (0.09 eV; always guessing the measured median gives 34%), too strong in 6 of 14, with the right sign in 10 of 11 changes over 0.1 eV. Lone atoms' binding, nearly all on metals, had a median error of 26% (0.53 eV; always guessing the measured median gives 15%), too strong in 21 of 26, with the right sign in 48 of 62 changes over 0.1 eV. Whether the flat cluster of six is the lower gave the observed wetting in 50 of 59 pairs, and wrongly said 'wets' in 9 and 'does not wet' in 0, while guessing that metals alone are wetted gets 50. No nitride, silica or passivated face was among these. The search can miss a form's lowest cluster, and the slab, its mesh or a sheet's cell can be too small. A search of twice the effort from another seed, on 25 random pairs whose surface mostly stays intact, ended over 0.1 eV lower for 8 of 129 structures and as much higher for 1 (by at most 1.2 eV, or 11% of that one's binding against free atoms). It found 6 forms that the first hadn't, and missed 3. With a denser mesh (and a metal one layer thicker) or a wider sheet, the binding per atom of 12 clusters of four against free atoms moved by at most 0.09 eV (2%). Heaped less flat moved by at most 0.11 eV (10% of its mean size), but for one case whose new search missed the lowest heap, by 2.0 eV."], "members": [{"member": "2 atoms", "r²SCAN+rVV10": 1.13, "RPBE": 0.74, "PBEsol": 1.17}, {"member": "3 atoms", "r²SCAN+rVV10": 1.0, "RPBE": 0.8, "PBEsol": 0.98}, {"member": "4 atoms", "r²SCAN+rVV10": 1.39, "RPBE": 1.06, "PBEsol": 1.42}, {"member": "5 atoms", "note": "Its flat form's atoms differ in height by 1.1 Å, so that form isn't a level layer.", "r²SCAN+rVV10": 1.78, "RPBE": 1.24, "PBEsol": 1.76}, {"member": "6 atoms", "note": "Its flat form's atoms differ in height by 1.1 Å, so that form isn't a level layer.", "r²SCAN+rVV10": 1.51, "RPBE": 1.29, "PBEsol": 1.49}], "agreement": {"margin": 0.05, "all methods": {"on_each_member's_sign": {"agree": 5, "disagree": 0}, "on_each_pair's_order": {"agree": 8, "disagree": 1, "too_close_to_tell": 1}}, "RPBE against r²SCAN+rVV10": {"on_each_member's_sign": {"agree": 5, "disagree": 0}, "on_each_pair's_order": {"agree": 8, "disagree": 1, "too_close_to_tell": 1}, "mean_difference": -0.336, "mean_absolute_difference_as_percent_of_the_mean_size": 24.7, "mean_absolute_difference_in_changes_between_members_as_percent_of_their_mean_size": 43.8}, "PBEsol against r²SCAN+rVV10": {"on_each_member's_sign": {"agree": 5, "disagree": 0}, "on_each_pair's_order": {"agree": 10, "disagree": 0}, "mean_difference": 0.002, "mean_absolute_difference_as_percent_of_the_mean_size": 1.9, "mean_absolute_difference_in_changes_between_members_as_percent_of_their_mean_size": 8.8}}}, {"quantity": "energy per atom over the bulk metal, in eV", "methods_and_checks": ["Slab DFT in our DFT code, on the lowest flat and heaped clusters that a search with learned potentials and DFT found. Each semilocal method relaxed those, and any hybrid's or VASP's values are single points. A positive binding is a gain. One that breaks or much stretches a bond of the slab counts as reacted, and is used only where no other was found, or where most clusters react. A cluster is heaped if an atom sits on top of others, or stands over 1.2 Å above one and clearly further from the slab, so an upright one counts. Any other is called flat, and can be tilted, puckered or even three-dimensional. Either may be a saddle. This method missed our own marks against measurements. In r²SCAN+rVV10, dimers' binding on metals had a median error of 47% (0.09 eV; always guessing the measured median gives 34%), too strong in 6 of 14, with the right sign in 10 of 11 changes over 0.1 eV. Lone atoms' binding, nearly all on metals, had a median error of 26% (0.53 eV; always guessing the measured median gives 15%), too strong in 21 of 26, with the right sign in 48 of 62 changes over 0.1 eV. Whether the flat cluster of six is the lower gave the observed wetting in 50 of 59 pairs, and wrongly said 'wets' in 9 and 'does not wet' in 0, while guessing that metals alone are wetted gets 50. No nitride, silica or passivated face was among these. The search can miss a form's lowest cluster, and the slab, its mesh or a sheet's cell can be too small. A search of twice the effort from another seed, on 25 random pairs whose surface mostly stays intact, ended over 0.1 eV lower for 8 of 129 structures and as much higher for 1 (by at most 1.2 eV, or 11% of that one's binding against free atoms). It found 6 forms that the first hadn't, and missed 3. With a denser mesh (and a metal one layer thicker) or a wider sheet, the binding per atom of 12 clusters of four against free atoms moved by at most 0.09 eV (2%). Heaped less flat moved by at most 0.11 eV (10% of its mean size), but for one case whose new search missed the lowest heap, by 2.0 eV."], "members": [{"member": "2 atoms", "r²SCAN+rVV10": 1.62, "RPBE": 1.37, "PBEsol": 1.57}, {"member": "3 atoms", "r²SCAN+rVV10": 1.47, "RPBE": 1.23, "PBEsol": 1.44}, {"member": "4 atoms", "r²SCAN+rVV10": 1.3, "RPBE": 1.09, "PBEsol": 1.26}, {"member": "5 atoms", "note": "Its flat form's atoms differ in height by 1.1 Å, so that form isn't a level layer.", "r²SCAN+rVV10": 1.12, "RPBE": 0.97, "PBEsol": 1.09}, {"member": "6 atoms", "note": "Its flat form's atoms differ in height by 1.1 Å, so that form isn't a level layer.", "r²SCAN+rVV10": 1.05, "RPBE": 0.89, "PBEsol": 1.02}], "agreement": {"margin": 0.04, "all methods": {"on_each_member's_sign": {"agree": 5, "disagree": 0}, "on_each_pair's_order": {"agree": 10, "disagree": 0}}, "RPBE against r²SCAN+rVV10": {"on_each_member's_sign": {"agree": 5, "disagree": 0}, "on_each_pair's_order": {"agree": 10, "disagree": 0}, "mean_difference": -0.202, "mean_absolute_difference_as_percent_of_the_mean_size": 15.4, "mean_absolute_difference_in_changes_between_members_as_percent_of_their_mean_size": 18.8}, "PBEsol against r²SCAN+rVV10": {"on_each_member's_sign": {"agree": 5, "disagree": 0}, "on_each_pair's_order": {"agree": 10, "disagree": 0}, "mean_difference": -0.036, "mean_absolute_difference_as_percent_of_the_mean_size": 2.7, "mean_absolute_difference_in_changes_between_members_as_percent_of_their_mean_size": 3.4}}}]}